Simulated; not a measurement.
{"property": "nucleation of a metal on a surface: a small cluster, flat against heaped", "metal": "Fe", "atoms": 6, "substrate": "α-cristobalite SiO₂(101) with 4.9 single silanols per nm²", "series": ["Fe clusters on α-cristobalite SiO₂(101) with 4.9 single silanols per nm², by the number of atoms", "Clusters of 6 atoms on α-cristobalite SiO₂(101) with 4.9 single silanols per nm², by the metal", "Clusters of 6 Fe atoms, by the substrate"], "slab": "The slab was cut from the bulk crystal, with two sheets of tetrahedra. Its lowest layers are held at the bulk's places, and their cut bonds are capped with H. Its top was annealed with the learned potential PET-MAD-S 1.6, and r²SCAN+rVV10 then chose among several forms. Its cell has 112 atoms.", "method": "Plane-wave PAW DFT, with a dipole correction, a 2×2 k-mesh and 0.03 eV of Gaussian smearing, from which the energies are extrapolated to none. r²SCAN+rVV10 (cutoff 570 eV) chose the structures. PBEsol (510 eV) and rev-vdW-DF2 (510 eV) relaxed those again wherever they give a value, with no wider search. All are on r²SCAN+rVV10's lattice. HSE06+D3(BJ) (510 eV) gives single points on r²SCAN+rVV10's structures. In the DFT code each final energy had a search for lower electronic states with collinear spins, which doesn't try every magnetic order. There is no spin–orbit, zero-point or thermal term, and no vibrations were calculated. The free atom is in each method's lowest state, which needn't be the real atom's.", "search": "The learned potentials PET-MAD-S v1.6.0 and PET-OMat-S v1.0.0 (with D3) and a third one relaxed 490 random, grown and altered starts, and any that split or came within 4.3 Å of its periodic image was dropped. r²SCAN+rVV10 at 450 eV on a 1×1 k-mesh shifted off Γ began to relax 17 of their low structures, and went on with 8, of which 3 had the full settings. A potential also chose some of the relaxations' steps, but every structure here ends on DFT's own forces (at most 0.06 eV/Å, or 0.08 in the other relaxed methods).", "definitions": "A cluster is heaped if an atom sits on top of others, or stands over 1.2 Å above one and clearly further from the slab, so an upright one counts. Any other is called flat, and can be tilted, puckered or even three-dimensional. Either may be a saddle. One under which a bond of the slab has parted counts apart, as reacted. Reactions, alloying and defects weren't searched for. But for their difference, the energies are of the lower of flat and heaped, and a positive binding is a gain.", "known_errors": "This method missed our own marks against measurements. In r²SCAN+rVV10, dimers' binding on metals had a median error of 47% (0.09 eV; always guessing the measured median gives 34%), too strong in 6 of 14, with the right sign in 10 of 11 changes over 0.1 eV. Lone atoms' binding, nearly all on metals, had a median error of 26% (0.53 eV; always guessing the measured median gives 15%), too strong in 21 of 26, with the right sign in 48 of 62 changes over 0.1 eV. Whether the flat cluster of six is the lower gave the observed wetting in 50 of 59 pairs, and wrongly said 'wets' in 9 and 'does not wet' in 0, while guessing that metals alone are wetted gets 50. No nitride, silica or passivated face was among these. A search of twice the effort from another seed, on 25 random pairs of this sort, ended over 0.1 eV lower for 8 of 129 structures and as much higher for 1 (by at most 1.2 eV, or 11% of that one's binding against free atoms). It found 6 forms that the first hadn't, and missed 3. With a denser mesh (and a metal one layer thicker) or a wider sheet, the binding per atom of 12 clusters of four against free atoms moved by at most 0.09 eV (2%). Heaped less flat moved by at most 0.11 eV (10% of its mean size), but for one case whose new search missed the lowest heap, by 2.0 eV.", "doubts": ["Some of these results are doubtful; see the notes after them."], "energies_eV": {"binding per atom, against lone adatoms": {"r²SCAN+rVV10": 1.86, "PBEsol": 2.49, "rev-vdW-DF2": 2.16, "HSE06+D3(BJ)": 1.21}, "binding of the last atom, against a lone adatom": {"r²SCAN+rVV10": 2.85, "PBEsol": 3.36, "rev-vdW-DF2": 2.95}, "energy per atom over the bulk metal": {"r²SCAN+rVV10": 2.22, "PBEsol": 2.4, "rev-vdW-DF2": 2.21}, "binding per atom, against free atoms": {"r²SCAN+rVV10": 2.67, "PBEsol": 3.25, "rev-vdW-DF2": 2.82, "HSE06+D3(BJ)": 1.79}, "binding against two clusters, of 4 and 2 atoms": {"r²SCAN+rVV10": 4.35, "PBEsol": 3.95, "rev-vdW-DF2": 3.56, "HSE06+D3(BJ)": 3.5}, "binding against two clusters, of 3 and 3 atoms": {"r²SCAN+rVV10": 4.7, "PBEsol": 4.95, "rev-vdW-DF2": 4.42}}, "agreement_on_the_sign": {"binding per atom, against lone adatoms": "all 4 methods agree"}, "forms_not_found": {"flat": "Of the flat structures that r²SCAN+rVV10 followed, 5 became heaped."}, "reacted_over_the_lowest_intact_in_r²SCAN+rVV10_eV": -1.0, "structures_in_r²SCAN+rVV10": {"surface_cell_ang": [[12.86, 0.0], [-2.05, 12.69]], "heaped": {"shape": "three-dimensional", "raised_atoms": 3, "distances_between_neighbours_ang": [2.29, 2.29, 2.29, 2.3, 2.3, 2.3, 2.3, 2.31, 2.56, 2.57, 2.57, 2.58, 2.82], "each_atom's_nearest_in_the_slab_ang": ["H 3.23", "O 2.13", "O 2.15", "H 3.84", "O 2.31, H 2.56", "H 3.20"], "heights_over_the_clean_slab's_highest_atom_but_H_ang": [2.7, 1.21, 1.27, 3.14, 0.83, 2.74], "largest_move_of_a_slab_atom_but_H_ang": 0.4, "bader_charge_e": 0.17, "atoms'_Hirshfeld_moments_muB": [3.6, 3.2, 3.2, 3.3, 3.0, 3.6], "moment_of_the_cell_muB": 20.0, "highest_filled_and_lowest_empty_level_on_the_mesh_from_the_vacuum_eV": [-3.96, -3.22], "binding_within_the_cluster_lifted_off_and_frozen_eV": 14.49, "binding_of_that_frozen_cluster_to_the_slab_eV": 1.53, "distance_to_its_periodic_image_ang": 9.6, "atoms_from_its_middle_ang": ["Fe 0.31 -1.64 0.72", "Fe 1.65 -0.03 -0.77", "Fe -0.31 1.64 -0.71", "Fe 0.54 0.60 1.16", "Fe -0.54 -0.60 -1.15", "Fe -1.65 0.04 0.76"], "nearest_slab_atoms_ang": ["O 3.18 -0.25 -2.25", "O -0.74 3.00 -2.32", "O -1.15 -1.25 -3.28", "H -2.24 -2.51 -1.08", "H 4.11 -0.12 -1.99", "H -0.86 3.95 -2.18", "H 2.21 2.71 -1.58", "Si -0.10 -0.51 -4.28", "O -2.66 -2.94 -1.86", "Si -0.92 2.39 -3.85", "Si -2.43 -2.29 -3.32", "Si 2.92 -0.82 -3.78", "O 0.00 1.08 -4.01"]}, "reacted": {"shape": "three-dimensional", "distances_between_neighbours_ang": [2.22, 2.3, 2.36, 2.36, 2.37, 2.37, 2.38, 2.43, 2.44, 2.47, 2.53, 2.61], "each_atom's_nearest_in_the_slab_ang": ["H 1.74, O 2.06", "O 2.14", "O 3.51", "O 1.96", "H 1.71, O 2.15", "H 3.09"], "heights_over_the_clean_slab's_highest_atom_but_H_ang": [1.76, 1.42, 3.16, 0.88, 1.45, 3.41], "slab_bonds_parted": {"H–O": 1}, "largest_move_of_a_slab_atom_but_H_ang": 0.92, "bader_charge_e": 1.27, "atoms'_Hirshfeld_moments_muB": [3.1, 3.2, 3.5, 3.3, 3.0, 3.5], "moment_of_the_cell_muB": 20.0, "highest_filled_and_lowest_empty_level_on_the_mesh_from_the_vacuum_eV": [-3.69, -2.95], "distance_to_its_periodic_image_ang": 9.3, "atoms_from_its_middle_ang": ["Fe 0.53 1.21 -0.25", "Fe -0.41 -1.12 -0.59", "Fe -1.20 0.39 1.15", "Fe -1.71 0.80 -1.13", "Fe 1.97 -0.46 -0.57", "Fe 0.82 -0.81 1.39"], "nearest_slab_atoms_ang": ["H 2.26 1.21 -0.45", "O -0.45 2.15 -1.79", "O -0.27 -2.62 -2.11", "O 3.36 -1.40 -1.92", "O -3.71 1.14 -2.21", "H 0.37 -3.22 -1.70", "H -4.32 0.77 -1.56", "H 3.53 -2.35 -1.79", "Si -0.05 2.57 -3.27", "Si 3.69 -0.76 -3.41", "O 2.45 0.17 -3.82"]}}, "states_in_HSE06+D3(BJ)": {"heaped": {"moment_of_the_cell_muB": 20.0, "highest_filled_and_lowest_empty_level_on_the_mesh_from_the_vacuum_eV": [-3.97, -2.65]}, "clean slab": {"band_edges_from_the_vacuum_on_a_2x2_mesh_through_Gamma_eV": [-9.17, -1.4]}}, "lone_adatom": {"binding_against_the_free_atom_eV": {"r²SCAN+rVV10": 0.81, "PBEsol": 0.77, "rev-vdW-DF2": 0.66, "HSE06+D3(BJ)": 0.57}, "in_r²SCAN+rVV10": {"each_atom's_nearest_in_the_slab_ang": ["O 2.05"], "heights_over_the_clean_slab's_highest_atom_but_H_ang": [1.07], "largest_move_of_a_slab_atom_but_H_ang": 0.45, "bader_charge_e": 0.14, "atoms'_Hirshfeld_moments_muB": [3.9], "moment_of_the_cell_muB": 4.0, "highest_filled_and_lowest_empty_level_on_the_mesh_from_the_vacuum_eV": [-4.46, -2.53]}}, "free_atom's_unpaired_electrons": {"r²SCAN+rVV10": 4.0, "PBEsol": 4.0, "rev-vdW-DF2": 4.0, "HSE06+D3(BJ)": 4.0}, "bulk_metal_cohesive_energy_eV": {"r²SCAN+rVV10": 4.88, "PBEsol": 5.66, "rev-vdW-DF2": 5.03}, "clean_slab_in_r²SCAN+rVV10": {"band_edges_from_the_vacuum_on_a_2x2_mesh_through_Gamma_eV": [-8.31, -1.59]}, "other_runs": "Those of the lone adatom, the clean slab and the other references are in this pair's record of two atoms, and each smaller cluster's in its own.", "notes_on_the_results": {"doubts": ["Under the flat cluster of 5, a slab atom over 4.5 Å away moved by 1.6 Å, so its energy may include a change of the surface itself.", "Under the heaped cluster, a slab atom over 4.5 Å away moved by 1.6 Å, so its energy may include a change of the surface itself.", "With 2, 3, 4, 5 and 6 Fe a reacted structure lies lower in r²SCAN+rVV10, so the intact ones that the energies use are only metastable.", "The program questioned the state or energy of the lone adatom in HSE06+D3(BJ) (dispersion_reference_change)."]}, "run_times": ["relaxations with a learned potential, and not DFT, 4 runs (118 atoms): 2 to 53 s each on one shared H100.", "search for a cluster's structures on the learned potential PET-MAD-S v1.6.0 (118 atoms): 1,103 s on 8 vCPUs (AMD EPYC).", "search for a cluster's structures on the learned potential PET-OMat-S v1.0.0 (118 atoms): 925 s on 8 vCPUs (AMD EPYC).", "r²SCAN+rVV10 points of a first look at a cluster (first steps chosen on PET-MAD-S v1.6.0, corrected to them), in the DFT code, 8 runs (118 atoms): 159 to 449 s each on 8 vCPUs (AMD EPYC, AMD EPYC 9755, Intel Xeon).", "r²SCAN+rVV10 points of a first look at a cluster (first steps chosen on PET-OMat-S v1.0.0, corrected to them), in the DFT code, 4 runs (118 atoms): 448 to 693 s each on 8 vCPUs (AMD EPYC 9755).", "r²SCAN+rVV10 points of a first look at a cluster, in the DFT code, 5 runs (118 atoms): 149 to 475 s each on 8 vCPUs (AMD EPYC, AMD EPYC 9755, Intel Xeon).", "r²SCAN+rVV10 points that relax a cluster (first steps chosen on PET-MAD-S v1.6.0, corrected to them), in the DFT code, 2 runs (118 atoms): 1,600 to 3,000 s each on 8 vCPUs (AMD EPYC, Intel Xeon).", "r²SCAN+rVV10 points that relax a cluster (first steps chosen on PET-OMat-S v1.0.0, corrected to them), in the DFT code, 2 runs (118 atoms): 1,822 to 4,105 s each on 8 vCPUs (AMD EPYC, Intel Xeon).", "r²SCAN+rVV10 points that relax a cluster, in the DFT code, 4 runs (118 atoms): 261 to 813 s each on 8 vCPUs (AMD EPYC, Intel Xeon).", "r²SCAN+rVV10 points that relax a cluster, with the search for lower states, in the DFT code, 2 runs (118 atoms): 792 to 1,015 s each on 16 vCPUs (AMD EPYC, Intel Xeon).", "r²SCAN+rVV10 points that relax a cluster, with the search for lower states (first steps chosen on PET-MAD-S v1.6.0, corrected to them), in the DFT code (118 atoms): 3,081 s on 16 vCPUs (Intel Xeon).", "PBEsol points that relax a cluster, with the search for lower states, in the DFT code (118 atoms): 290 s on 16 vCPUs (AMD EPYC).", "rev-vdW-DF2 points that relax a cluster, with the search for lower states, in the DFT code (118 atoms): 1,047 s on 16 vCPUs (Intel Xeon).", "HSE06+D3(BJ) single point of a cluster on its slab, with the search for lower states, in the DFT code (118 atoms): 261 s on one H100.", "r²SCAN+rVV10 single points of a cluster lifted off its slab, with the search for lower states, in the DFT code (6 atoms): 481 s on 8 vCPUs (AMD EPYC)."]}